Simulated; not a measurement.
{"series": "Thermal ALD from TiI4 and Si2H6", "what_changes": "the film or its face", "about": "These values are gathered from the members' own records, and the series may have further members that aren't given here. A pair of members is compared in the methods that have both. The methods disagree on it if two put it in opposite orders, each by more than any stated margin, and it's otherwise too close to tell if one is within that margin. Signs are counted likewise. A percentage is null where the mean size is within the margin. Agreement between methods doesn't show that they're right.", "quantities": [{"quantity": "the lowest temperature at which the film grows, limited or not, in K", "methods_and_checks": ["Our own mean-field simulations of thermal ALD on one face of the film, every 25 °C from 50 to 650 °C, with rate constants from plane-wave DFT: rev-vdW-DF2's structures and vibrations, and each functional's single points. The model has only the film's own surface and buries free carbon only where a quantity says so, so it can miss the decomposition that ends a real window. It assumes that by-products never return, so that an uphill cycle can run, that a dose of Si or B limits itself, and that just one layer of a compound film can react in a cycle, and mixes freely. It also assumes that H and a co-reactant's own species don't crowd the precursor's, though in DFT's layers they do. Many windows rest on that, so a note gives rev-vdW-DF2's value with shared crowding where it differs. Each cycle has its own list of steps, whose choice can change a carbon-bearing precursor's growth hundreds of times, and decide whether there is any. A full layer can jam, since a step's products need their whole size in it, which can give a false lack of growth. Growth counts as the film's where it's near its composition, the precursor doesn't go on depositing with its residues, and no one foreign solid stays favoured, with over one atom a nm² of its foreign elements on the face, through all the doses (in unlimited growth, the precursor's) of the last cycle, or of most of the last ones where they swing. One usually is after some dose, so a real film may be impure. Growth doesn't count as self-limited where a longer dose of the precursor, or of a co-reactant with Al or Zn, was found to raise the deposit steeply, to several layers. All four functionals put every checked deposition from a halide, a carbonyl or RuO4 too far uphill, by about half of its enthalpy's mean size, so a lack of growth, or etching, may be false even where they agree. This model missed our pass mark against published processes (70% of each outcome right, and temperatures within 50 K, better than guessing their median and 75% in order). So did an earlier version, whose cases guided its changes. It ran at its own doses, on flat faces, and is fitted to no case, but wasn't built blind to any. Growth counted, self-limited or not, at any temperature that the paper tried, unless one foreign solid stayed favoured. The figures are rev-vdW-DF2's. Its new cases are too few for a pass. Of 6 processes that grew the metal, it grew it in 3, but all of those are just old cases with one more dose. In 6 that grew an oxide or a nitride, it grew no metal, but nothing else either. For 7 precursors, its temperatures of decomposition were a mean 219 K from the published ones (42% of the absolute temperature; +162 K with its sign), or 120 K (23%; +40 K) if their carbon can become graphite, against 85 K for guessing their median. Many of the published ones are only upper bounds, and one is disputed. On the old cases, which are no test of the changes, it grew the metal in 19 of the 24 that did (RPBE in 4, and rev-vdW-DF2 in 2 if every adsorbate crowds every other), and wrongly in 3 of the 11 that didn't. It was off by 78 K (16%; +58 K) in 18 lowest reported temperatures of growth, against 47 K for guessing, and by 267 K (50%; +255 K) in 8 of decomposition, or 126 K (24%; +37 K) with graphite, against 86 K. Temperatures outside 50 to 650 °C count as those ends, and without graphite 9 of the 15 precursors didn't decompose below 650 °C. Most of the processes that grew the metal burn the ligands of Ru, Rh or Ir, and none confirms the model's growth from a chloride, or of a silicide or an aluminide. The model also missed our pass mark on published processes for Co, Cu, Ni, Pt, W and four nitrides, with no silicide or aluminide among them. They were listed beforehand, but the model was then changed after runs on closely related cycles, and a few weren't calculated. In rev-vdW-DF2 it grew the metal in 13 of 15 that did (7 if every adsorbate crowds every other, and 4 in RPBE), though two of those were only a Cu precursor's own decomposition. The count stayed at 13 until more of nitrogen's steps were added, which made it 14, but that came after these results had been seen, so the gain is no test. It grew the metal in just 2 of 12 more that had been set aside as poorer tests. It grew a conducting nitride in 2 of 10 that did, and only from 450 °C. Of 28 that gave an oxide, another nitride or nothing, it wrongly grew the conductor in 11 (4 with that crowding), and nothing in 14. With O₂ or O₃ as the only co-reactant, all 12 processes of Co, Cu, Ni and W really gave oxides, but it gave the metal in 7. It was off by a mean 122 K (23% of the absolute temperature; +89 K with its sign) in 11 lowest reported temperatures of growth, most of all on the nitrides, against 79 K for guessing their median. In 11 temperatures of decomposition, many only bounds and none on Cu or Ni, it was off by 264 K (51%; +264 K), or 135 K (26%; +84 K) with graphite, against 66 K. Those figures count as 650 °C the 2 that didn't grow below that, and the 7 that didn't decompose (1 with graphite)."], "members": [{"member": "C49-TiSi₂(021)", "note": "None up to 923 K in RPBE. With shared crowding, 573 K. ", "rev-vdW-DF2": 523.0, "r²SCAN+rVV10": 573.0, "optB88-vdW": 498.0}, {"member": "C54-TiSi₂(111)", "note": "None up to 923 K in r²SCAN+rVV10 and RPBE. With shared crowding, none. Near or below the simulated amounts of Si*, DFT's layers rebuild the face or react, so their saturation is unsure, and a real face may go on reacting.", "rev-vdW-DF2": 573.0, "optB88-vdW": 623.0}, {"member": "C54-TiSi₂(131)", "note": "With shared crowding, none. Up to 400 °C the film is etched as TiI3 (which is assumed to be as volatile as TiBr3) in only some functionals (375 to 400 °C in RPBE), so that may be their error. At 300 to 325 °C in rev-vdW-DF2 the face grows under a layer of TiI3*, whose volatility is assumed and whose size is rough, so that growth may be false. Near or below the simulated amounts of Si*, DFT's layers rebuild the face or react, so their saturation is unsure, and a real face may go on reacting.", "rev-vdW-DF2": 573.0, "r²SCAN+rVV10": 648.0, "optB88-vdW": 598.0, "RPBE": 523.0}, {"member": "TiSi(210)", "note": "None up to 923 K in rev-vdW-DF2, r²SCAN+rVV10, optB88-vdW and RPBE. "}, {"member": "Ti₅Si₃(0001)", "note": "None up to 923 K in rev-vdW-DF2, r²SCAN+rVV10, optB88-vdW and RPBE. That rate is an upper bound, and the pressure can be several powers of ten off, so any etching, onset or end of growth there is unsure. Up to 400 °C the film is etched as TiI3 (which is assumed to be as volatile as TiBr3) in only some functionals (400 °C in RPBE), so that may be their error."}], "agreement": {"margin": 25.0, "all methods but RPBE": {"on_each_member's_sign": {"agree": 3, "disagree": 0}, "on_each_pair's_order": {"agree": 2, "disagree": 0, "too_close_to_tell": 1}}, "all methods": {"on_each_member's_sign": {"agree": 3, "disagree": 0}, "on_each_pair's_order": {"agree": 2, "disagree": 0, "too_close_to_tell": 1}}, "optB88-vdW against rev-vdW-DF2": {"on_each_member's_sign": {"agree": 3, "disagree": 0}, "on_each_pair's_order": {"agree": 2, "disagree": 0, "too_close_to_tell": 1}, "mean_difference": 16.7, "mean_absolute_difference_as_percent_of_the_mean_size": 6.0, "mean_absolute_difference_in_changes_between_members_as_percent_of_their_mean_size": 150.0}, "r²SCAN+rVV10 against rev-vdW-DF2": {"on_each_member's_sign": {"agree": 2, "disagree": 0}, "on_each_pair's_order": {"agree": 1, "disagree": 0}, "mean_difference": 62.5, "mean_absolute_difference_as_percent_of_the_mean_size": 11.4}}}, {"quantity": "the width of the film's window of self-limited growth up to 400 °C, in K (25 for each temperature in it)", "methods_and_checks": ["Our own mean-field simulations of thermal ALD on one face of the film, every 25 °C from 50 to 650 °C, with rate constants from plane-wave DFT: rev-vdW-DF2's structures and vibrations, and each functional's single points. The model has only the film's own surface and buries free carbon only where a quantity says so, so it can miss the decomposition that ends a real window. It assumes that by-products never return, so that an uphill cycle can run, that a dose of Si or B limits itself, and that just one layer of a compound film can react in a cycle, and mixes freely. It also assumes that H and a co-reactant's own species don't crowd the precursor's, though in DFT's layers they do. Many windows rest on that, so a note gives rev-vdW-DF2's value with shared crowding where it differs. Each cycle has its own list of steps, whose choice can change a carbon-bearing precursor's growth hundreds of times, and decide whether there is any. A full layer can jam, since a step's products need their whole size in it, which can give a false lack of growth. Growth counts as the film's where it's near its composition, the precursor doesn't go on depositing with its residues, and no one foreign solid stays favoured, with over one atom a nm² of its foreign elements on the face, through all the doses (in unlimited growth, the precursor's) of the last cycle, or of most of the last ones where they swing. One usually is after some dose, so a real film may be impure. Growth doesn't count as self-limited where a longer dose of the precursor, or of a co-reactant with Al or Zn, was found to raise the deposit steeply, to several layers. All four functionals put every checked deposition from a halide, a carbonyl or RuO4 too far uphill, by about half of its enthalpy's mean size, so a lack of growth, or etching, may be false even where they agree. This model missed our pass mark against published processes (70% of each outcome right, and temperatures within 50 K, better than guessing their median and 75% in order). So did an earlier version, whose cases guided its changes. It ran at its own doses, on flat faces, and is fitted to no case, but wasn't built blind to any. Growth counted, self-limited or not, at any temperature that the paper tried, unless one foreign solid stayed favoured. The figures are rev-vdW-DF2's. Its new cases are too few for a pass. Of 6 processes that grew the metal, it grew it in 3, but all of those are just old cases with one more dose. In 6 that grew an oxide or a nitride, it grew no metal, but nothing else either. For 7 precursors, its temperatures of decomposition were a mean 219 K from the published ones (42% of the absolute temperature; +162 K with its sign), or 120 K (23%; +40 K) if their carbon can become graphite, against 85 K for guessing their median. Many of the published ones are only upper bounds, and one is disputed. On the old cases, which are no test of the changes, it grew the metal in 19 of the 24 that did (RPBE in 4, and rev-vdW-DF2 in 2 if every adsorbate crowds every other), and wrongly in 3 of the 11 that didn't. It was off by 78 K (16%; +58 K) in 18 lowest reported temperatures of growth, against 47 K for guessing, and by 267 K (50%; +255 K) in 8 of decomposition, or 126 K (24%; +37 K) with graphite, against 86 K. Temperatures outside 50 to 650 °C count as those ends, and without graphite 9 of the 15 precursors didn't decompose below 650 °C. Most of the processes that grew the metal burn the ligands of Ru, Rh or Ir, and none confirms the model's growth from a chloride, or of a silicide or an aluminide. The model also missed our pass mark on published processes for Co, Cu, Ni, Pt, W and four nitrides, with no silicide or aluminide among them. They were listed beforehand, but the model was then changed after runs on closely related cycles, and a few weren't calculated. In rev-vdW-DF2 it grew the metal in 13 of 15 that did (7 if every adsorbate crowds every other, and 4 in RPBE), though two of those were only a Cu precursor's own decomposition. The count stayed at 13 until more of nitrogen's steps were added, which made it 14, but that came after these results had been seen, so the gain is no test. It grew the metal in just 2 of 12 more that had been set aside as poorer tests. It grew a conducting nitride in 2 of 10 that did, and only from 450 °C. Of 28 that gave an oxide, another nitride or nothing, it wrongly grew the conductor in 11 (4 with that crowding), and nothing in 14. With O₂ or O₃ as the only co-reactant, all 12 processes of Co, Cu, Ni and W really gave oxides, but it gave the metal in 7. It was off by a mean 122 K (23% of the absolute temperature; +89 K with its sign) in 11 lowest reported temperatures of growth, most of all on the nitrides, against 79 K for guessing their median. In 11 temperatures of decomposition, many only bounds and none on Cu or Ni, it was off by 264 K (51%; +264 K), or 135 K (26%; +84 K) with graphite, against 66 K. Those figures count as 650 °C the 2 that didn't grow below that, and the 7 that didn't decompose (1 with graphite)."], "members": [{"member": "C49-TiSi₂(021)", "RPBE": 0.0}, {"member": "C54-TiSi₂(111)", "note": "With shared crowding, 0 K. Near or below the simulated amounts of Si*, DFT's layers rebuild the face or react, so their saturation is unsure, and a real face may go on reacting.", "r²SCAN+rVV10": 0.0, "RPBE": 0.0}, {"member": "C54-TiSi₂(131)", "note": "With shared crowding, 0 K. Up to 400 °C the film is etched as TiI3 (which is assumed to be as volatile as TiBr3) in only some functionals (375 to 400 °C in RPBE), so that may be their error. At 300 to 325 °C in rev-vdW-DF2 the face grows under a layer of TiI3*, whose volatility is assumed and whose size is rough, so that growth may be false. Near or below the simulated amounts of Si*, DFT's layers rebuild the face or react, so their saturation is unsure, and a real face may go on reacting."}, {"member": "TiSi(210)", "rev-vdW-DF2": 0.0, "r²SCAN+rVV10": 0.0, "optB88-vdW": 0.0, "RPBE": 0.0}, {"member": "Ti₅Si₃(0001)", "note": "That rate is an upper bound, and the pressure can be several powers of ten off, so any etching, onset or end of growth there is unsure. Up to 400 °C the film is etched as TiI3 (which is assumed to be as volatile as TiBr3) in only some functionals (400 °C in RPBE), so that may be their error.", "rev-vdW-DF2": 0.0, "r²SCAN+rVV10": 0.0, "optB88-vdW": 0.0, "RPBE": 0.0}]}]}